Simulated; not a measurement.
{"series": "Diffusion of Be along interfaces of Cu (fcc)", "what_changes": "the liner or cap", "about": "These values are gathered from the members' own records, and the series may have further members that aren't given here. A pair of members is compared in the methods that have both. The methods disagree on it if two put it in opposite orders, each by more than any stated margin, and it's otherwise too close to tell if one is within that margin. Signs are counted likewise. A percentage is null where the mean size is within the margin. Agreement between methods doesn't show that they're right.", "quantities": [{"quantity": "activation energy in the easiest direction, in eV", "methods_and_checks": ["r²SCAN forms and saddles in the DFT code, from a learned potential's search, with the other methods as single points on those structures, scaled to their own lattices. They're at 0 K, with one defect in a small periodic cell. Each activation energy counts from the lowest state in its own cell, so an interface that binds the mover can have a higher one than the crystal and still carry more. H, B, C, N and O were made to travel only as interstitials. Guests weren't tried inside the liner or cap. This sort missed its lab check, of activation energies along wires' interfaces. Differences between liners or caps were off by 0.39 eV, or 128% of their measured size. Real liners and caps are often amorphous, and ours are crystals."], "members": [{"member": "coincidence interface of Cu(111) with N-terminated TiN(111)", "r²SCAN": 0.93, "PBEsol": 1.12, "RPBE": 0.86}, {"member": "coincidence interface of Cu(111) with N-terminated WC-type TaN(0001)", "r²SCAN": 0.98, "PBEsol": 1.15, "RPBE": 0.8}, {"member": "coincidence interface of Cu(111) with Ru(0001)", "note": "This cell has three times the area of our usual one for this interface, in which a defect can join its own image, so other movers' values in that one aren't strictly comparable.", "r²SCAN": 1.53, "PBEsol": 1.63, "RPBE": 1.39}, {"member": "coincidence interface of Cu(111) with Si-terminated 3C-SiC(111)", "note": "For Be as an interstitial, or on a site beside an interstitial Cu atom, at the interface: at its highest point in either direction the two sides have sheared by 0.4 Å, which one defect couldn't do to a wide interface, so that barrier may depend on the cell's width.", "r²SCAN": 1.63, "PBEsol": 1.77, "RPBE": 1.4}, {"member": "coincidence interface of Cu(111) with Ta-terminated WC-type TaN(0001)", "note": "For Be in place of Cu, with one Cu vacancy, at the interface: in this narrow cell it can travel through its periodic image, by a closed row of displaced atoms or by leaving a part of itself behind, which is no lone defect's route. Such forms, and the hops whose proposed paths do so, were set aside. For Be in place of Cu, with one Cu vacancy, at the interface: its highest hop along [-101] moves 5 atoms at once, by 6.8 Å in all, in a cell only 8.8 Å wide, so its barrier may depend on that width. For Be as an interstitial, or on a site beside an interstitial Cu atom, at the interface: in this narrow cell its displaced atoms can form a row that closes on its own image, which is no lone defect. Such forms were set aside, with the hops whose proposed paths pass them. ", "r²SCAN": 1.3, "PBEsol": 1.39, "RPBE": 1.09}, {"member": "coincidence interface of Cu(111) with Ti-terminated TiN(111)", "note": "For Be as an interstitial, or on a site beside an interstitial Cu atom, at the interface: its highest hop along [-101] moves 8 atoms at once, by 9.0 Å in all, in a cell only 8.8 Å wide, so its barrier may depend on that width.", "r²SCAN": 1.14, "PBEsol": 1.18, "RPBE": 0.79}, {"member": "coincidence interface of Cu(111) with bcc Ta(110)", "note": "For Be in place of Cu, with one Cu vacancy, at the interface: its highest hop along [-101] moves 3 atoms at once, by 6.7 Å in all, in a cell only 8.8 Å wide, so its barrier may depend on that width.", "r²SCAN": 1.49, "PBEsol": 1.55, "RPBE": 1.26}, {"member": "coincidence interface of Cu(111) with β-Si3N4(0001)", "r²SCAN": 1.73, "PBEsol": 1.64, "RPBE": 1.46}], "agreement": {"margin": 0.05, "all methods": {"on_each_member's_sign": {"agree": 8, "disagree": 0}, "on_each_pair's_order": {"agree": 21, "disagree": 2, "too_close_to_tell": 5}}, "PBEsol against r²SCAN": {"on_each_member's_sign": {"agree": 8, "disagree": 0}, "on_each_pair's_order": {"agree": 23, "disagree": 1, "too_close_to_tell": 4}, "mean_difference": 0.0875, "mean_absolute_difference_as_percent_of_the_mean_size": 8.2, "mean_absolute_difference_in_changes_between_members_as_percent_of_their_mean_size": 28.0}, "RPBE against r²SCAN": {"on_each_member's_sign": {"agree": 8, "disagree": 0}, "on_each_pair's_order": {"agree": 23, "disagree": 1, "too_close_to_tell": 4}, "mean_difference": -0.21, "mean_absolute_difference_as_percent_of_the_mean_size": 15.7, "mean_absolute_difference_in_changes_between_members_as_percent_of_their_mean_size": 27.2}}}, {"quantity": "segregation energy of the lowest state, in eV (negative where it's bound)", "methods_and_checks": ["r²SCAN forms and saddles in the DFT code, from a learned potential's search, with the other methods as single points on those structures, scaled to their own lattices. They're at 0 K, with one defect in a small periodic cell. Each activation energy counts from the lowest state in its own cell, so an interface that binds the mover can have a higher one than the crystal and still carry more. H, B, C, N and O were made to travel only as interstitials. Guests weren't tried inside the liner or cap. This sort missed its lab check, of activation energies along wires' interfaces. Differences between liners or caps were off by 0.39 eV, or 128% of their measured size. Real liners and caps are often amorphous, and ours are crystals."], "members": [{"member": "coincidence interface of Cu(111) with N-terminated TiN(111)", "r²SCAN": -0.91, "PBEsol": -0.98, "RPBE": -1.09}, {"member": "coincidence interface of Cu(111) with N-terminated WC-type TaN(0001)", "r²SCAN": -1.07, "PBEsol": -0.97, "RPBE": -1.02}, {"member": "coincidence interface of Cu(111) with Ru(0001)", "note": "This cell has three times the area of our usual one for this interface, in which a defect can join its own image, so other movers' values in that one aren't strictly comparable.", "r²SCAN": -0.27, "PBEsol": -0.26, "RPBE": -0.23}, {"member": "coincidence interface of Cu(111) with Si-terminated 3C-SiC(111)", "note": "For Be as an interstitial, or on a site beside an interstitial Cu atom, at the interface: at its highest point in either direction the two sides have sheared by 0.4 Å, which one defect couldn't do to a wide interface, so that barrier may depend on the cell's width.", "r²SCAN": 0.02, "PBEsol": 0.03, "RPBE": 0.04}, {"member": "coincidence interface of Cu(111) with Ta-terminated WC-type TaN(0001)", "note": "For Be in place of Cu, with one Cu vacancy, at the interface: in this narrow cell it can travel through its periodic image, by a closed row of displaced atoms or by leaving a part of itself behind, which is no lone defect's route. Such forms, and the hops whose proposed paths do so, were set aside. For Be in place of Cu, with one Cu vacancy, at the interface: its highest hop along [-101] moves 5 atoms at once, by 6.8 Å in all, in a cell only 8.8 Å wide, so its barrier may depend on that width. For Be as an interstitial, or on a site beside an interstitial Cu atom, at the interface: in this narrow cell its displaced atoms can form a row that closes on its own image, which is no lone defect. Such forms were set aside, with the hops whose proposed paths pass them. ", "r²SCAN": -0.39, "PBEsol": -0.32, "RPBE": -0.35}, {"member": "coincidence interface of Cu(111) with Ti-terminated TiN(111)", "note": "For Be as an interstitial, or on a site beside an interstitial Cu atom, at the interface: its highest hop along [-101] moves 8 atoms at once, by 9.0 Å in all, in a cell only 8.8 Å wide, so its barrier may depend on that width.", "r²SCAN": -0.2, "PBEsol": -0.14, "RPBE": -0.14}, {"member": "coincidence interface of Cu(111) with bcc Ta(110)", "note": "For Be in place of Cu, with one Cu vacancy, at the interface: its highest hop along [-101] moves 3 atoms at once, by 6.7 Å in all, in a cell only 8.8 Å wide, so its barrier may depend on that width.", "r²SCAN": -0.27, "PBEsol": -0.24, "RPBE": -0.21}, {"member": "coincidence interface of Cu(111) with β-Si3N4(0001)", "r²SCAN": -0.5, "PBEsol": -0.51, "RPBE": -0.51}], "agreement": {"margin": 0.05, "all methods": {"on_each_member's_sign": {"agree": 7, "disagree": 0, "too_close_to_tell": 1}, "on_each_pair's_order": {"agree": 26, "disagree": 1, "too_close_to_tell": 1}}, "PBEsol against r²SCAN": {"on_each_member's_sign": {"agree": 7, "disagree": 0, "too_close_to_tell": 1}, "on_each_pair's_order": {"agree": 26, "disagree": 0, "too_close_to_tell": 2}, "mean_difference": 0.025, "mean_absolute_difference_as_percent_of_the_mean_size": 9.9, "mean_absolute_difference_in_changes_between_members_as_percent_of_their_mean_size": 14.7}, "RPBE against r²SCAN": {"on_each_member's_sign": {"agree": 7, "disagree": 0, "too_close_to_tell": 1}, "on_each_pair's_order": {"agree": 26, "disagree": 1, "too_close_to_tell": 1}, "mean_difference": 0.01, "mean_absolute_difference_as_percent_of_the_mean_size": 12.7, "mean_absolute_difference_in_changes_between_members_as_percent_of_their_mean_size": 17.7}}}, {"quantity": "activation energy in the easiest direction less the perfect crystal's, in eV", "methods_and_checks": ["r²SCAN forms and saddles in the DFT code, from a learned potential's search, with the other methods as single points on those structures, scaled to their own lattices. They're at 0 K, with one defect in a small periodic cell. Each activation energy counts from the lowest state in its own cell, so an interface that binds the mover can have a higher one than the crystal and still carry more. H, B, C, N and O were made to travel only as interstitials. Guests weren't tried inside the liner or cap. This sort missed its lab check, of activation energies along wires' interfaces. Differences between liners or caps were off by 0.39 eV, or 128% of their measured size. Real liners and caps are often amorphous, and ours are crystals."], "members": [{"member": "coincidence interface of Cu(111) with N-terminated TiN(111)", "r²SCAN": -0.86, "PBEsol": -0.77, "RPBE": -0.71}, {"member": "coincidence interface of Cu(111) with N-terminated WC-type TaN(0001)", "r²SCAN": -0.81, "PBEsol": -0.74, "RPBE": -0.78}, {"member": "coincidence interface of Cu(111) with Ru(0001)", "note": "This cell has three times the area of our usual one for this interface, in which a defect can join its own image, so other movers' values in that one aren't strictly comparable.", "r²SCAN": -0.26, "PBEsol": -0.26, "RPBE": -0.18}, {"member": "coincidence interface of Cu(111) with Si-terminated 3C-SiC(111)", "note": "For Be as an interstitial, or on a site beside an interstitial Cu atom, at the interface: at its highest point in either direction the two sides have sheared by 0.4 Å, which one defect couldn't do to a wide interface, so that barrier may depend on the cell's width.", "r²SCAN": -0.16, "PBEsol": -0.12, "RPBE": -0.17}, {"member": "coincidence interface of Cu(111) with Ta-terminated WC-type TaN(0001)", "note": "For Be in place of Cu, with one Cu vacancy, at the interface: in this narrow cell it can travel through its periodic image, by a closed row of displaced atoms or by leaving a part of itself behind, which is no lone defect's route. Such forms, and the hops whose proposed paths do so, were set aside. For Be in place of Cu, with one Cu vacancy, at the interface: its highest hop along [-101] moves 5 atoms at once, by 6.8 Å in all, in a cell only 8.8 Å wide, so its barrier may depend on that width. For Be as an interstitial, or on a site beside an interstitial Cu atom, at the interface: in this narrow cell its displaced atoms can form a row that closes on its own image, which is no lone defect. Such forms were set aside, with the hops whose proposed paths pass them. ", "r²SCAN": -0.5, "PBEsol": -0.5, "RPBE": -0.49}, {"member": "coincidence interface of Cu(111) with Ti-terminated TiN(111)", "note": "For Be as an interstitial, or on a site beside an interstitial Cu atom, at the interface: its highest hop along [-101] moves 8 atoms at once, by 9.0 Å in all, in a cell only 8.8 Å wide, so its barrier may depend on that width.", "r²SCAN": -0.65, "PBEsol": -0.71, "RPBE": -0.79}, {"member": "coincidence interface of Cu(111) with bcc Ta(110)", "note": "For Be in place of Cu, with one Cu vacancy, at the interface: its highest hop along [-101] moves 3 atoms at once, by 6.7 Å in all, in a cell only 8.8 Å wide, so its barrier may depend on that width.", "r²SCAN": -0.31, "PBEsol": -0.34, "RPBE": -0.32}, {"member": "coincidence interface of Cu(111) with β-Si3N4(0001)", "r²SCAN": -0.07, "PBEsol": -0.26, "RPBE": -0.12}], "agreement": {"margin": 0.05, "all methods": {"on_each_member's_sign": {"agree": 8, "disagree": 0}, "on_each_pair's_order": {"agree": 21, "disagree": 2, "too_close_to_tell": 5}}, "PBEsol against r²SCAN": {"on_each_member's_sign": {"agree": 8, "disagree": 0}, "on_each_pair's_order": {"agree": 23, "disagree": 1, "too_close_to_tell": 4}, "mean_difference": -0.01, "mean_absolute_difference_as_percent_of_the_mean_size": 13.3, "mean_absolute_difference_in_changes_between_members_as_percent_of_their_mean_size": 27.8}, "RPBE against r²SCAN": {"on_each_member's_sign": {"agree": 8, "disagree": 0}, "on_each_pair's_order": {"agree": 22, "disagree": 1, "too_close_to_tell": 5}, "mean_difference": 0.0075, "mean_absolute_difference_as_percent_of_the_mean_size": 13.3, "mean_absolute_difference_in_changes_between_members_as_percent_of_their_mean_size": 27.8}}}, {"quantity": "activation energy of that mover's dilute flux in the easiest direction less the perfect crystal's, in eV (with the segregation energy counted)", "methods_and_checks": ["r²SCAN forms and saddles in the DFT code, from a learned potential's search, with the other methods as single points on those structures, scaled to their own lattices. They're at 0 K, with one defect in a small periodic cell. Each activation energy counts from the lowest state in its own cell, so an interface that binds the mover can have a higher one than the crystal and still carry more. H, B, C, N and O were made to travel only as interstitials. Guests weren't tried inside the liner or cap. This sort missed its lab check, of activation energies along wires' interfaces. Differences between liners or caps were off by 0.39 eV, or 128% of their measured size. Real liners and caps are often amorphous, and ours are crystals."], "members": [{"member": "coincidence interface of Cu(111) with N-terminated TiN(111)", "r²SCAN": -1.78, "PBEsol": -1.75, "RPBE": -1.8}, {"member": "coincidence interface of Cu(111) with N-terminated WC-type TaN(0001)", "r²SCAN": -1.88, "PBEsol": -1.71, "RPBE": -1.8}, {"member": "coincidence interface of Cu(111) with Ru(0001)", "note": "This cell has three times the area of our usual one for this interface, in which a defect can join its own image, so other movers' values in that one aren't strictly comparable.", "r²SCAN": -0.53, "PBEsol": -0.52, "RPBE": -0.42}, {"member": "coincidence interface of Cu(111) with Si-terminated 3C-SiC(111)", "note": "For Be as an interstitial, or on a site beside an interstitial Cu atom, at the interface: at its highest point in either direction the two sides have sheared by 0.4 Å, which one defect couldn't do to a wide interface, so that barrier may depend on the cell's width.", "r²SCAN": -0.14, "PBEsol": -0.09, "RPBE": -0.13}, {"member": "coincidence interface of Cu(111) with Ta-terminated WC-type TaN(0001)", "note": "For Be in place of Cu, with one Cu vacancy, at the interface: in this narrow cell it can travel through its periodic image, by a closed row of displaced atoms or by leaving a part of itself behind, which is no lone defect's route. Such forms, and the hops whose proposed paths do so, were set aside. For Be in place of Cu, with one Cu vacancy, at the interface: its highest hop along [-101] moves 5 atoms at once, by 6.8 Å in all, in a cell only 8.8 Å wide, so its barrier may depend on that width. For Be as an interstitial, or on a site beside an interstitial Cu atom, at the interface: in this narrow cell its displaced atoms can form a row that closes on its own image, which is no lone defect. Such forms were set aside, with the hops whose proposed paths pass them. ", "r²SCAN": -0.89, "PBEsol": -0.82, "RPBE": -0.84}, {"member": "coincidence interface of Cu(111) with Ti-terminated TiN(111)", "note": "For Be as an interstitial, or on a site beside an interstitial Cu atom, at the interface: its highest hop along [-101] moves 8 atoms at once, by 9.0 Å in all, in a cell only 8.8 Å wide, so its barrier may depend on that width.", "r²SCAN": -0.85, "PBEsol": -0.85, "RPBE": -0.93}, {"member": "coincidence interface of Cu(111) with bcc Ta(110)", "note": "For Be in place of Cu, with one Cu vacancy, at the interface: its highest hop along [-101] moves 3 atoms at once, by 6.7 Å in all, in a cell only 8.8 Å wide, so its barrier may depend on that width.", "r²SCAN": -0.58, "PBEsol": -0.58, "RPBE": -0.52}, {"member": "coincidence interface of Cu(111) with β-Si3N4(0001)", "r²SCAN": -0.57, "PBEsol": -0.76, "RPBE": -0.63}], "agreement": {"margin": 0.05, "all methods": {"on_each_member's_sign": {"agree": 8, "disagree": 0}, "on_each_pair's_order": {"agree": 23, "disagree": 0, "too_close_to_tell": 5}}, "PBEsol against r²SCAN": {"on_each_member's_sign": {"agree": 8, "disagree": 0}, "on_each_pair's_order": {"agree": 23, "disagree": 0, "too_close_to_tell": 5}, "mean_difference": 0.0175, "mean_absolute_difference_as_percent_of_the_mean_size": 7.2, "mean_absolute_difference_in_changes_between_members_as_percent_of_their_mean_size": 15.5}, "RPBE against r²SCAN": {"on_each_member's_sign": {"agree": 8, "disagree": 0}, "on_each_pair's_order": {"agree": 23, "disagree": 0, "too_close_to_tell": 5}, "mean_difference": 0.0187, "mean_absolute_difference_as_percent_of_the_mean_size": 6.5, "mean_absolute_difference_in_changes_between_members_as_percent_of_their_mean_size": 11.7}}}]}